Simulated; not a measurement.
{"material": "Fm-3m CaSe(100) on P6₃mc InN(11-20)", "family": "junctions of semiconductors and insulators", "design": {"substrate": "InN", "film": "CaSe", "fit": 1}, "method": "One abrupt interface between two stoichiometric slabs in vacuum, at 0 K, with the film strained to the substrate. Indices are on the axes of each space group's standard setting. Each crystal was relaxed beforehand in r²SCAN+rVV10 in VASP. The learned potential PET-MAD ranked its faces and endings, and with D3 chose the arrangement, and but for magnetic metals and some other magnets set the film's thinning and inner displacements and each slab's far face, which DFT holds as they are. r²SCAN+rVV10 in our DFT code (PAW, 480 eV, dipole correction) relaxed up to 6 Å on each side of the interface, and the same atoms of each slab alone, for up to three pairs of endings. The values are those of the pair with the highest work of separation less the cost of its two cuts, which is the potential's less what the bare slabs gain in DFT. Band edges are those of the unstrained bulk crystals in HSE06, plus any spin–orbit shift from r²SCAN in VASP, lined up by the atoms' potentials in each slab's middle, and followed to the interface along any field there.", "check_against_measurements": {"summary": "The valence offsets were compared with published measurements on 103 pairs, whatever face was measured, and the conduction offsets on 40, many of them derived from measured gaps. They were 0.91 and 0.93 eV off (root mean square). Half of the valence offsets were within 0.38 eV, but 19 missed by over 1 eV, and the worst by 3.9 eV. Sorted afterwards, those with a face that is said to be made neutral by a partly filled plane, or with a warning of a field, did no better than predicting no change, and those with a gap of over 6 eV were about 1.2 eV off. The work and the dipole are unchecked. About a fifth of the library was added after this comparison: most of its magnets, ordered alloys and semimetals, every crystal of over 24 atoms, and those with Pr, Nd or a noble gas.", "properties": {"valence offset": {"bar": "missed, with a mean error in a change of 0.92 eV, against a bar of 0.35 and 1.76 for predicting no change", "least_change_taken_as_resolved": "0.95 eV"}, "conduction offset": {"bar": "missed, with a mean error in a change of 0.70 eV, against a bar of 0.35 and 1.42 for predicting no change", "least_change_taken_as_resolved": "0.95 eV"}}}, "known_limit": "Our DFT code often warns that a k-mesh, which is shifted off Γ, lacks the crystal's symmetry. For 107 bulk crystals with that warning, the HSE06 gaps were within 0.1 eV of VASP's. Its effect on the slabs is untested.", "warnings": ["Nothing tests how far the two crystals would react in time, or whether this interface could be grown. Other faces, endings or oxygen contents can give very different values."], "caution": "Some of these results are doubtful; see the notes after them.", "substrate": {"formula": "InN", "space_group": "P6_3mc", "lattice_lengths_A": [3.54, 3.54, 5.723], "face": "(11-20)", "cells_in_the_ending": 1, "outer_planes_before_relaxing": "In₂N₂, In₂N₂ at 1.8 Å", "on_the_relaxed_bare_face": "each element's outermost atom lies at a depth of 0.0 Å for N and 0.2 Å for In", "hse06_gap_eV": 0.68, "r2scan_rvv10_gap_without_spin_orbit_coupling_eV": 0.04, "spin_orbit_coupling_included": true, "bare_ionisation_energy_eV": 5.96, "bare_electron_affinity_eV": 5.27}, "film": {"formula": "CaSe", "space_group": "Fm-3m", "lattice_lengths_A": [5.92, 5.92, 5.92], "face": "(100)", "cells_in_the_ending": 1, "outer_planes_before_relaxing": "CaSe, CaSe at 3.0 Å", "on_the_relaxed_bare_face": "each element's outermost atom lies at a depth of 0.0 Å for Se and 0.1 Å for Ca", "note": "The lattice lengths are the unstrained crystal's, and the bare levels the strained film's.", "hse06_gap_eV": 2.85, "r2scan_rvv10_gap_without_spin_orbit_coupling_eV": 2.46, "spin_orbit_coupling_included": true, "bare_ionisation_energy_eV": 5.01, "bare_electron_affinity_eV": 2.17}, "fit": "2 cells of CaSe(100) on 1 of InN(11-20), with [010] along [0001], in 35.1 Å² and 80 atoms; the film is strained by +3.6% and −3.3% in the plane and +0.2% along its normal", "values": {"valence_offset_eV": -0.09, "conduction_offset_eV": 2.07, "work_of_separation_J_per_m2": 1.82, "shortest_distance_across_A": 2.34, "interface_dipole_eV": -1.04, "alignment": "between types I and II, as the two valence edges are nearly level"}, "standard_errors": {}, "definitions": {"valence_offset_eV": "The film's valence edge less the substrate's.", "conduction_offset_eV": "The film's conduction edge less the substrate's.", "work_of_separation_J_per_m2": "The energy to part the interface into two relaxed slabs, with the film still strained.", "shortest_distance_across_A": "The shortest distance between an atom of the substrate and one of the film.", "interface_dipole_eV": "How far joining raises the film's levels against the substrate's, from where a common vacuum level puts them."}, "search": ["the learned potential PET-MAD, with D3's dispersion, relaxed 32 placings, and has a work of separation of 1.78 J/m² for this one", "InN ends, before relaxing and in one cell of its face, in In₂N₂, In₂N₂ at 1.8 Å", "CaSe ends, before relaxing and in one cell of its face, in CaSe, CaSe at 3.0 Å"], "other_endings": [], "bonding": "shortest distance across 2.34 Å (Ca–N, the film's atom first); contacts within 1.17 times their covalent radii and 0.7 Å of both atoms' shortest: Ca–N 5.7 per nm² at 2.34 Å, Se–In 5.7 per nm² at 2.70 Å", "structure": {"cell_A": [[5.723, 0.0, 0.0], [0.0, 6.132, 0.0], [0.0, 0.0, 56.0]], "symbols": "In In N N In In N N In In N N In In N N In In N N In In N N In In N N In In N N In In N N In In N N In In N N In In N N In In N N Ca Se Ca Se Ca Se Ca Se Ca Se Ca Se Ca Se Ca Se Ca Se Ca Se Ca Se Ca Se Ca Se Ca Se", "substrate_atoms": 52, "positions_from_the_learned_potential_A": [[5.6, 3.88, 7.52], [2.74, 2.25, 7.52], [3.57, 4.13, 7.28], [0.71, 2.0, 7.27], [0.01, 0.99, 9.02], [2.87, 5.14, 9.03], [3.57, 1.03, 9.07], [0.71, 5.1, 9.07], [0.0, 4.08, 10.86], [2.87, 2.05, 10.86], [3.56, 4.1, 10.83], [0.7, 2.03, 10.83], [0.01, 1.02, 12.61], [2.87, 5.11, 12.61], [3.57, 1.02, 12.61], [0.7, 5.11, 12.61], [0.01, 4.09, 14.38], [2.87, 2.04, 14.38], [3.57, 4.09, 14.38], [0.7, 2.04, 14.38], [0.01, 1.02, 16.15], [2.87, 5.11, 16.15], [3.57, 1.02, 16.15], [0.7, 5.11, 16.15], [0.01, 4.09, 17.92], [2.87, 2.04, 17.92], [3.57, 4.09, 17.92], [0.7, 2.04, 17.92], [0.01, 1.02, 19.69], [2.87, 5.11, 19.69], [3.57, 1.02, 19.69], [0.7, 5.11, 19.69], [0.01, 4.09, 21.46], [2.87, 2.04, 21.46], [3.57, 4.09, 21.46], [0.7, 2.04, 21.46], [0.01, 1.02, 23.23], [2.87, 5.11, 23.23], [3.57, 1.02, 23.23], [0.7, 5.11, 23.23], [0.0, 4.08, 24.97], [2.87, 2.05, 24.97], [3.56, 4.1, 25.0], [0.7, 2.04, 25.0], [0.01, 1.01, 26.78], [2.87, 5.13, 26.78], [3.57, 1.03, 26.75], [0.7, 5.11, 26.75], [5.67, 3.99, 28.39], [2.81, 2.15, 28.39], [3.55, 4.13, 28.54], [0.69, 2.0, 28.54], [0.47, 1.54, 48.61], [0.47, 4.6, 48.73], [0.47, 4.6, 45.75], [0.47, 1.53, 45.72], [0.46, 1.53, 42.78], [0.46, 4.6, 42.78], [0.46, 4.6, 39.81], [0.46, 1.53, 39.81], [0.46, 1.53, 36.84], [0.46, 4.6, 36.84], [0.46, 4.6, 33.91], [0.46, 1.54, 33.88], [0.48, 1.52, 30.82], [0.5, 4.66, 30.96], [3.33, 4.6, 48.61], [3.33, 1.54, 48.73], [3.33, 1.54, 45.75], [3.33, 4.6, 45.72], [3.33, 4.6, 42.78], [3.33, 1.53, 42.78], [3.33, 1.53, 39.81], [3.33, 4.6, 39.81], [3.33, 4.6, 36.84], [3.33, 1.53, 36.84], [3.32, 1.54, 33.91], [3.33, 4.59, 33.88], [3.35, 4.61, 30.82], [3.36, 1.47, 30.96]], "relaxed_positions_A": [[5.6, 3.88, 7.52], [2.74, 2.25, 7.52], [3.57, 4.13, 7.28], [0.71, 2.0, 7.27], [0.01, 0.99, 9.02], [2.87, 5.14, 9.03], [3.57, 1.03, 9.07], [0.71, 5.1, 9.07], [0.0, 4.08, 10.86], [2.87, 2.05, 10.86], [3.56, 4.1, 10.83], [0.7, 2.03, 10.83], [0.01, 1.02, 12.61], [2.87, 5.11, 12.61], [3.57, 1.02, 12.61], [0.7, 5.11, 12.61], [0.01, 4.09, 14.38], [2.87, 2.04, 14.38], [3.57, 4.09, 14.38], [0.7, 2.04, 14.38], [0.01, 1.02, 16.15], [2.87, 5.11, 16.15], [3.57, 1.02, 16.15], [0.7, 5.11, 16.15], [0.01, 4.09, 17.92], [2.87, 2.04, 17.92], [3.57, 4.09, 17.92], [0.7, 2.04, 17.92], [0.01, 1.02, 19.69], [2.87, 5.11, 19.69], [3.57, 1.02, 19.69], [0.7, 5.11, 19.69], [0.01, 4.09, 21.46], [2.87, 2.04, 21.46], [3.57, 4.09, 21.46], [0.7, 2.04, 21.46], [0.01, 1.02, 23.23], [2.87, 5.11, 23.23], [3.57, 1.02, 23.23], [0.7, 5.11, 23.23], [0.0, 4.08, 24.98], [2.86, 2.05, 24.98], [3.56, 4.1, 25.0], [0.7, 2.04, 25.0], [0.01, 1.01, 26.79], [2.87, 5.12, 26.79], [3.57, 1.03, 26.75], [0.71, 5.11, 26.75], [5.67, 3.99, 28.41], [2.81, 2.14, 28.41], [3.55, 4.13, 28.54], [0.69, 2.0, 28.54], [0.47, 1.54, 48.61], [0.47, 4.6, 48.72], [0.47, 4.61, 45.75], [0.47, 1.53, 45.71], [0.46, 1.53, 42.77], [0.46, 4.6, 42.77], [0.46, 4.6, 39.8], [0.46, 1.53, 39.8], [0.46, 1.53, 36.84], [0.46, 4.6, 36.84], [0.46, 4.6, 33.91], [0.46, 1.54, 33.87], [0.49, 1.53, 30.82], [0.51, 4.67, 30.96], [3.33, 4.6, 48.61], [3.33, 1.54, 48.72], [3.33, 1.54, 45.75], [3.33, 4.6, 45.71], [3.33, 4.6, 42.77], [3.33, 1.53, 42.77], [3.33, 1.53, 39.8], [3.33, 4.6, 39.8], [3.33, 4.6, 36.84], [3.33, 1.53, 36.84], [3.32, 1.53, 33.91], [3.33, 4.59, 33.87], [3.35, 4.61, 30.82], [3.37, 1.46, 30.96]], "largest_force_eV_per_A": 0.045}, "notes_on_the_results": {"warnings": ["r²SCAN all but closes InN's gap, so its edges are less sure."]}, "run_times": ["structure search with the learned potential PET-MAD and D3 (80 atoms): 196 s on 16 vCPUs (AMD EPYC).", "r²SCAN+rVV10 potentials and edges of a bulk crystal in our DFT code, 2 runs (2 to 4 atoms): 4 to 9 s each on 16 vCPUs (AMD EPYC).", "HSE06 band edges of a bulk crystal in our DFT code, 2 runs (2 to 4 atoms): 5 to 6 s each on 16 vCPUs (AMD EPYC).", "r²SCAN+rVV10 relaxation of a slab in our DFT code, 3 runs (28 to 80 atoms): 24 to 138 s each on 16 vCPUs (AMD EPYC).", "r²SCAN+rVV10 single point of a slab in our DFT code, 3 runs (28 to 80 atoms): 42 to 160 s each on 16 vCPUs (Intel Xeon)."]}